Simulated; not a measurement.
{"series": "Local modes of B_i in monoclinic HfO₂, by charge", "what_changes": "the charge", "about": "These values are gathered from the members' own records, and the series may have further members that aren't given here. A pair of members is compared in the methods that have both. The methods disagree on it if two put it in opposite orders, each by more than any stated margin, and it's otherwise too close to tell if one is within that margin. Signs are counted likewise. A percentage is null where the mean size is within the margin. Agreement between methods doesn't show that they're right.", "quantities": [{"quantity": "the harmonic wavenumber of the highest local vibrational mode of the defect's light atoms and their neighbours, in cm⁻¹", "methods_and_checks": ["Plane-wave PAW DFT in VASP, by finite displacements, in cells of 64 to 224 sites. Each method relaxes the defect itself, on one fixed lattice. A mode counts as local only outside the host's phonon bands, so a defect with none may still vibrate faster than one whose mode lies in a gap between them. Another method's value is for the mode that is highest in r²SCAN, though it may not be that method's own highest. It's r²SCAN's value times their ratio, which may be from a smaller cell or fewer k-points. A small v is a vacancy. For modes of heavier atoms, r²SCAN passed a check against 45 measured lines in semiconductors, with none in an oxide. It found no mode for one. Its harmonic values of the rest were 2.0% off on average and 9% at worst, and its changes between defects in one host were 8% off, with the right sign in 269 of the 270 that were over 3%. HSE06 was about 2% off, and PBEsol and RPBE 3 to 4% too low."], "members": [{"member": "-1", "note": "In r²SCAN it lies 32% above the host's phonon bands. The light atom with the largest share is B (63%), which is nearest to O at 1.40 Å and Hf at 2.30 Å.", "r²SCAN": 1082.0, "HSE06": 1103.0, "PBEsol": 1076.0, "RPBE": 1058.0}, {"member": "+1", "note": "In r²SCAN it lies 30% above the host's phonon bands. The light atom with the largest share is B (66%), which is nearest to O at 1.41 Å and O at 1.43 Å.", "r²SCAN": 1063.0, "HSE06": 1089.0, "PBEsol": 1038.0, "RPBE": 1043.0}, {"member": "+3", "note": "In r²SCAN it lies 34% above the host's phonon bands. The light atom with the largest share is B (78%), which is nearest to O at 1.43 Å and O at 1.46 Å. Its form may be metastable in r²SCAN.", "r²SCAN": 1103.0, "HSE06": 1128.0, "PBEsol": 1083.0, "RPBE": 1083.0}], "agreement": {"margin": 10.0, "all methods": {"on_each_member's_sign": {"agree": 3, "disagree": 0}, "on_each_pair's_order": {"agree": 2, "disagree": 0, "too_close_to_tell": 1}}, "HSE06 against r²SCAN": {"on_each_member's_sign": {"agree": 3, "disagree": 0}, "on_each_pair's_order": {"agree": 3, "disagree": 0}, "mean_difference": 24.0, "mean_absolute_difference_as_percent_of_the_mean_size": 2.2, "mean_absolute_difference_in_changes_between_members_as_percent_of_their_mean_size": 12.5}, "PBEsol against r²SCAN": {"on_each_member's_sign": {"agree": 3, "disagree": 0}, "on_each_pair's_order": {"agree": 2, "disagree": 0, "too_close_to_tell": 1}, "mean_difference": -17.0, "mean_absolute_difference_as_percent_of_the_mean_size": 1.6, "mean_absolute_difference_in_changes_between_members_as_percent_of_their_mean_size": 47.5}, "RPBE against r²SCAN": {"on_each_member's_sign": {"agree": 3, "disagree": 0}, "on_each_pair's_order": {"agree": 3, "disagree": 0}, "mean_difference": -21.3, "mean_absolute_difference_as_percent_of_the_mean_size": 2.0, "mean_absolute_difference_in_changes_between_members_as_percent_of_their_mean_size": 10.0}}}]}